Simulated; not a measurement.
{"formula": "Ni8IrS8", "space_group": "Fm-3m", "property": "magnetocrystalline anisotropy and orbital moments", "method": {"name": "r²SCAN with spin–orbit coupling, by second variation with a local stand-in for r²SCAN's exchange–correlation kernel in the spins' response", "program": "dft", "known_error": "We haven't tested its orbital moments against measurements."}, "notes": ["Orbital moments are means over a site's atoms, within atomic spheres, in second variation, and positive where parallel to the atom's spin.", "The finest k-mesh has 216 points, with 140 empty bands and a smearing of 0.1 eV.", "An element's sites are numbered as they come in the structure."], "caution": "The crystal's structure or ground state is in some doubt; see the notes after the results.", "values": {"anisotropy_constant_MJ_per_m3": null, "spin_magnetisation_T": 0.17, "orbital_moments_μB": {"spins along a": {"Ni": 0.015, "Ir": -0.036}}}, "structure": {"cell": {"a": 9.971}, "sites": [["Ni", "32f", 0.3731, 0.3731, 0.3731], ["Ir", "4a", 0, 0, 0], ["S", "8c", 0.25, 0.25, 0.25], ["S", "24e", 0.2409, 0, 0]], "relaxed_in": "r²SCAN", "starting_structure": "a guess, made by putting other elements into another crystal's structure, and relaxing or resizing it with learned potentials"}, "ground_state": {"method": "r²SCAN", "program": "dft", "energy_above_hull_meV_per_atom": 0, "magnetic_order": "ferromagnetic", "kind_of_order_is_decided_in_this_method": false}, "notes_on_the_results": {"notes": ["Spin–orbit coupling is added to the collinear state by second variation. In r²SCAN the spin moments within atomic spheres are Ni 0.35, Ir 0.04, S2 0.09 μB.", "The crystal and its order are cubic, so to second order in the coupling no direction is favoured. The fourth-order constant that is left isn't calculated. In a metal it is usually some hundredths of a MJ/m³, but can be much more where an atom has a large orbital moment.", "The remaining notes are on the crystal's structure and ground state.", "The magnetic order is undecided, since the lowest states are too close to rank with confidence. DFT often gives a metal weak moments that the real one lacks, so this one's may not be real."]}, "run_times": {"this_property": ["r²SCAN single point with force-theorem magnetic anisotropy (17 atoms, 6×6×6 k-mesh, spin-polarised): 43 s on 16 vCPUs (AMD EPYC)."]}}